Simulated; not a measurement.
{"formula": "TiNbMn", "space_group": "I4mm", "property": "Bader charges", "method": {"name": "r²SCAN, with Bader's analysis of the density", "program": "our DFT code", "known_error": "In our tests on over 100 crystals, our DFT code's and VASP's mean charges of an element differed by 0.01 e in the median, and by about 0.3 e at most, in perchlorates, where our DFT code's match a calculation with all the electrons."}, "notes": ["A Bader charge is not an oxidation state: in a salt it's usually smaller, and in an alloy it also counts how the atoms share the space.", "Our own script averages the atoms' charges, and gives any maximum of the density on a bond between two like atoms of a non-metal or metalloid to those atoms.", "Electrons between the atoms, as in an electride, count as an atom's unless the density has a maximum there."], "values": {"mean_charges_e": {"Ti": 1.02, "Nb": 0.0, "Mn": -1.02}, "mean_basin_volumes_Å3": {"Ti": 11.1, "Nb": 17.7, "Mn": 15.9}}, "structure": {"cell": {"a": 3.04, "c": 9.662}, "sites": [["Ti", "2a", 0, 0, 0], ["Nb", "2a", 0, 0, 0.3039], ["Mn", "2a", 0, 0, 0.6517]], "relaxed_in": "r²SCAN", "starting_structure": "a guess, made by putting other elements into a known structure and scaling its cell"}, "ground_state": {"method": "r²SCAN", "program": "our DFT code", "energy_above_hull_meV_per_atom": 68, "magnetic_order": "none"}, "run_times": {"this_property": ["Our DFT code, r²SCAN single point with Bader charges (3 atoms, 6,561 k-points): 35 s on 4 vCPUs (AMD EPYC)."]}}